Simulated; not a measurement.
{"property": "binding of a point defect to a dislocation", "host": "W", "host_structure": "bcc", "dislocation": "1/2⟨111⟩ 71° mixed dislocation", "burgers_vector": "1/2⟨111⟩, 2.73 Å long", "line": "⟨111⟩", "glide_plane": "{110}", "defect": "interstitial F", "series": ["Interstitials at the 1/2⟨111⟩ 71° mixed dislocation in W, by defect", "Interstitial F at the dislocations of W, by dislocation", "Interstitial F at the 1/2⟨111⟩ 71° mixed dislocation in bcc elements, by host"], "definition": "The defect's energy in the perfect crystal less that at its best place found at the core, each over the same cell without it, so that a positive value means attraction. The defect is defined by the atoms added and removed, and may take any shape.", "cell": "A periodic cell of 609 atoms, 8.2 Å long along the line, has two straight dislocations of opposite sign. Each lies 22 Å from the nearest other, and the cell was strained to cancel its mean normal stresses across the line, which leaves shear stresses of up to 0.9 GPa. One dislocation takes the defect.", "method": "Plane-wave PAW DFT in our DFT code, at 0 K, with no vibrations or spin–orbit coupling. Every run has a cutoff of 330 eV (the middle of its fade, and below the program's default for many elements), with our DFT code's larger frozen core for W, and Gaussian smearing of 0.25 eV. PBEsol relaxed the structures, at its own lattice. The values in r²SCAN and RPBE are single points on those, scaled to each one's own volume. Each supercell's energy follows our DFT code's search for lower electronic states, magnetic ones included. The reference is a perfect supercell of 216 atoms with the same length along the line. Forces are under 0.02 eV/Å, with the atoms over 11 Å across the line from the defect held, on a 1×1×2 k-mesh that is shifted by a quarter step. Half-shifted meshes of 2×2×8 and 3×3×8 in the two cells, run from the same moments with no new search, change PBEsol's binding by -0.04 eV, which is added to each method's value. They also decide between places within 0.08 eV.", "search": "At the core the learned potential PET-MAD made 88 relaxations, from unlike hollows and other places and from random leaps. DFT relaxed 4 structures: the lowest of those. The perfect crystal was searched likewise, with 3 in DFT.", "known_errors": "This kind of calculation narrowly missed its check against measurements. r²SCAN gave 9 of 13 bindings within a factor of 1.5 (median error 18%), while H in Al, N in Fe, O in Ta and Ag in Al were 36 to 70% too weak. Differences between like cases had 13 of 16 signs right, but a median error of 53%, where 50% was allowed. That covers only the hosts Al, Fe, Ni, Cu, Ag, Ta and W. In a test with embedded-atom potentials, this cell bound a vacancy 9% more strongly in W and 9% more strongly in Fe than a cell over twice as wide. In 5 DFT repeats, a line at least half as long again changed the binding by 0.015 eV (3%) on average. In 11 random cases, a search twice as wide and from another seed changed none by over 0.03 eV (3%). On nine bindings in Al, Cu, Mo and W, eight of them in smaller cells, r²SCAN in VASP differed by 0.012 eV (2%) on average, and by at most 0.035 eV (9%). On 27 in Al, Nb and Ta it differed by 0.029 eV (4%) on average, and most for Fe, whose moments differed too: by 0.12 eV (14%) in Ta, and by 0.23 eV in Nb, where our DFT code found no binding. In 58 tests of r²SCAN, PBEsol and RPBE on small cells, these settings gave forces within 0.5% of those at 600 eV with the default cores.", "binding_energy_eV": {"PBEsol": 3.72, "r²SCAN": 3.82, "RPBE": 3.68}, "agreement": "All find attraction. They span 0.14 eV, or 4% of their mean size.", "structures_in_PBEsol": {"about": "Of the main states. Atoms are given in Å from the guest, with z along the line, and at the core y normal to {110}. The crystal's nearest neighbours are 2.73 Å apart. An interstitial's clean site is the six nearest atoms of the clean cell. A Löwdin charge depends on its basis, and suits only a comparison of the two places.", "clean_core": {"atoms_unlike_the_crystal's_by_common_neighbour_analysis_in_2.73_ang_of_line": {"other": 4}}, "at_the_core": {"ang_from_the_core's_middle": 2.0, "side": "away from the extra half-plane (stretched)", "clean_site's_Voronoi_volume_percent_over_the_crystal's": 7.0, "nearest_atoms": "4 W at 2.14–2.28 Å", "host_atoms_that_moved_over_0.3_bonds": 0, "Lowdin_charge_e": -0.37, "moment_added_to_the_cell_muB": 0.0, "atoms": ["F 0.00 0.00 0.00", "W -1.74 -0.16 1.24", "W 0.28 2.06 0.54", "W 2.17 -0.18 -0.23", "W -1.61 -0.17 -1.61", "W -0.98 -2.56 0.07", "W 1.39 -2.52 0.93", "W 0.21 1.99 -2.28", "W 2.00 -0.13 2.54", "W 1.38 -2.49 -1.78", "W -2.61 2.11 -0.56", "W 1.91 -0.10 -2.96", "W 0.23 1.95 3.22", "W -0.94 -2.50 -2.67", "W -0.95 -2.49 2.78", "W 3.07 2.11 -1.20", "W -2.64 2.11 2.18", "W 3.07 2.12 1.54"]}, "in_the_perfect_crystal": {"nearest_atoms": "4 W at 2.00–2.01 Å", "host_atoms_that_moved_over_0.3_bonds": 0, "Lowdin_charge_e": -0.26, "moment_added_to_the_cell_muB": 0.0, "atoms": ["F 0.00 0.00 0.00", "W 0.33 1.91 0.52", "W 1.82 -0.66 -0.52", "W -1.14 -0.66 -1.52", "W -1.15 -0.65 1.52", "W 1.60 -0.60 2.31", "W 0.28 1.69 -2.31", "W 0.30 -2.85 0.47", "W -2.32 1.69 -0.47", "W 2.87 1.65 1.37", "W 2.87 1.67 -1.37", "W 1.58 -0.58 -3.19", "W 0.28 1.66 3.19", "W 0.29 -2.82 -2.27", "W -2.30 1.67 2.27", "W -2.30 -2.83 -0.45", "W -3.60 -0.58 0.45"]}}, "run_times": ["PBEsol relaxation of the host alone in the dipole's cell, with a search for lower electronic states, in our DFT code (609 atoms): 134 s on one H200.", "a search of a defect's sites and shapes, with the learned potential PET-MAD, 2 runs (216 to 609 atoms): 384 to 449 s each on 16 vCPUs (AMD EPYC, Intel Xeon).", "PBEsol relaxation of the defect in the dipole's cell, with a search for lower electronic states, in our DFT code, 4 runs (610 atoms): 129 to 141 s each on one H100.", "PBEsol single point of the host alone in the dipole's cell, on a finer mesh, in our DFT code (609 atoms): 82 s on one H100.", "PBEsol single point of the defect in the dipole's cell, on a finer mesh, in our DFT code (610 atoms): 92 s on one H100.", "r²SCAN single point of the defect in the dipole's cell, with a search for lower electronic states, in our DFT code (610 atoms): 192 s on one H100.", "r²SCAN single point of the host alone in the dipole's cell, with a search for lower electronic states, in our DFT code (609 atoms): 190 s on one H200.", "RPBE single point of the defect in the dipole's cell, with a search for lower electronic states, in our DFT code (610 atoms): 113 s on one H100.", "RPBE single point of the host alone in the dipole's cell, with a search for lower electronic states, in our DFT code (609 atoms): 99 s on one H100.", "PBEsol relaxation of the host alone in the perfect supercell, with a search for lower electronic states, in our DFT code (216 atoms): 1,036 s on 8 vCPUs (AMD EPYC).", "PBEsol relaxation of the defect in the perfect supercell, with a search for lower electronic states, in our DFT code, 3 runs (217 atoms): 1,281 to 1,548 s each on 8 vCPUs (AMD EPYC, Intel Xeon).", "PBEsol single point of the host alone in the perfect supercell, on a finer mesh, in our DFT code (216 atoms): 25 s on one H200.", "PBEsol single point of the defect in the perfect supercell, on a finer mesh, in our DFT code (217 atoms): 26 s on one H200.", "r²SCAN single point of the defect in the perfect supercell, with a search for lower electronic states, in our DFT code (217 atoms): 2,527 s on 8 vCPUs (AMD EPYC).", "r²SCAN single point of the host alone in the perfect supercell, with a search for lower electronic states, in our DFT code (216 atoms): 1,299 s on 8 vCPUs (AMD EPYC).", "RPBE single point of the defect in the perfect supercell, with a search for lower electronic states, in our DFT code (217 atoms): 1,487 s on 8 vCPUs (AMD EPYC).", "RPBE single point of the host alone in the perfect supercell, with a search for lower electronic states, in our DFT code (216 atoms): 767 s on 8 vCPUs (AMD EPYC)."]}